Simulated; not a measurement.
{"material": "Pnma LaLuO₃(100) on I4mm Pb₂ZrTiO₆(100) [perovskite (110)]", "family": "junctions of semiconductors and insulators", "design": {"substrate": "Pb2ZrTiO6", "film": "LaLuO3", "fit": 1}, "method": "One abrupt interface between two stoichiometric slabs in vacuum, at 0 K, with the film strained to the substrate. Indices are on the axes of each space group's standard setting. Each crystal was relaxed beforehand in r²SCAN+rVV10 in VASP. The learned potential PET-MAD ranked its faces and endings, and with D3 chose the arrangement, and but for magnetic metals and some other magnets set the film's thinning and inner displacements and each slab's far face, which DFT holds as they are. r²SCAN+rVV10 in our DFT code (PAW, 480 eV, dipole correction) relaxed up to 6 Å on each side of the interface, and the same atoms of each slab alone, for up to three pairs of endings. The values are those of the pair with the highest work of separation less the cost of its two cuts, which is the potential's less what the bare slabs gain in DFT. That pair's bare substrate is then looked up in a table, made once beforehand, of the slabs that this library's calculations relaxed for the same cut of that face. The lowest in the same cell and on the same k-mesh is taken, unless one on another mesh, or in a smaller cell that tiles this one, is clearly lower. Any with more paired anions is passed over. The table's slab is run as it stands, in this cell and on this k-mesh, and here it's 0.27 J/m² lower than the search's own. So the work of separation, the substrate's bare levels and the dipole are that slab's. The bare film is the search's own, and may not be its lowest. The field that carries the joined cell's band edges to the interface is still fitted with the search's own slab. Band edges are those of the unstrained bulk crystals in HSE06, plus any spin–orbit shift, lined up by the atoms' potentials in each slab's middle, and followed to the interface along any field there. The spin–orbit shifts of Pb₂ZrTiO₆ are HSE06's own, on that build. They're how far the whole zone's edges move, against the mean potential, when the coupling is turned on. The spin–orbit shifts of LaLuO₃ are from r²SCAN in VASP.", "check_against_measurements": {"summary": "The valence offsets were compared with published measurements on 103 pairs, whatever face was measured, and the conduction offsets on 40, many of them derived from measured gaps. They were 0.91 and 0.93 eV off (root mean square). Half of the valence offsets were within 0.38 eV, but 19 missed by over 1 eV, and the worst by 3.9 eV. Sorted afterwards, those with a face that is said to be made neutral by a partly filled plane, or with a warning of a field, did no better than predicting no change, and those with a gap of over 6 eV were about 1.2 eV off. The work and the dipole are unchecked. About a fifth of the library was added after this comparison: most of its magnets, ordered alloys and semimetals, every crystal of over 24 atoms, and those with Pr, Nd or a noble gas.", "properties": {"valence offset": {"bar": "missed, with a mean error in a change of 0.92 eV, against a bar of 0.35 and 1.76 for predicting no change", "least_change_taken_as_resolved": "0.95 eV"}, "conduction offset": {"bar": "missed, with a mean error in a change of 0.70 eV, against a bar of 0.35 and 1.42 for predicting no change", "least_change_taken_as_resolved": "0.95 eV"}}}, "known_limit": "Where our DFT code holds a lanthanide's 4f shell in the core, it uses pslibrary's PAW files with an added f projector. That projector was set by agreement with VASP, so a repeat in VASP isn't wholly independent. Our DFT code often warns that a k-mesh, which is shifted off Γ, lacks the crystal's symmetry. For 107 bulk crystals with that warning, the HSE06 gaps were within 0.1 eV of VASP's. Its effect on the slabs is untested.", "warnings": ["The 4f electrons of Lu are held in the core, as for a trivalent atom, by pslibrary's PAW files with an added f projector that was set by agreement with VASP.", "Pb₂ZrTiO₆ is a small ordered cell, which stands for a crystal whose mixed atoms are usually disordered. Its gap and band edges may differ from a random one's by a few tenths of an eV.", "Nothing tests how far the two crystals would react in time, or whether this interface could be grown. Other faces, endings or oxygen contents can give very different values."], "caution": "Some of these results are doubtful; see the notes after them.", "substrate": {"formula": "Pb2ZrTiO6", "space_group": "I4mm", "lattice_lengths_A": [5.683, 5.683, 8.287], "face": "(100)", "cells_in_the_ending": 1, "outer_planes_before_relaxing": "O₂, Pb₂ZrTiO₂ at 1.5 Å, O₄ at 2.9 Å (the cut goes through a plane of O₄, and leaves it partly filled, with O₂)", "on_the_relaxed_bare_face": "each element's outermost atom lies at a depth of 0.0 Å for Pb, 0.5 Å for O, 1.9 Å for Zr and 2.3 Å for Ti", "hse06_gap_eV": 3.11, "r2scan_rvv10_gap_without_spin_orbit_coupling_eV": 2.58, "spin_orbit_coupling_included": true, "bare_ionisation_energy_eV": 5.48, "bare_electron_affinity_eV": 2.36}, "film": {"formula": "LaLuO3", "space_group": "Pnma", "lattice_lengths_A": [5.956, 8.295, 5.778], "face": "(100)", "cells_in_the_ending": 1, "outer_planes_before_relaxing": "O₂, LaLu₂O at 1.0 Å, LaO at 1.5 Å, O₂ at 2.3 Å", "on_the_relaxed_bare_face": "each element's outermost atom lies at a depth of 0.0 Å for O, 0.6 Å for La and 0.9 Å for Lu", "note": "The lattice lengths are the unstrained crystal's, and the bare levels the strained film's.", "hse06_gap_eV": 6.49, "r2scan_rvv10_gap_without_spin_orbit_coupling_eV": 5.11, "spin_orbit_coupling_included": true, "bare_ionisation_energy_eV": 6.6, "bare_electron_affinity_eV": 0.11}, "fit": "1 cell of LaLuO₃(100) on 1 of Pb₂ZrTiO₆(100), with [001] along [010], in 47.1 Å² and 140 atoms; the film is strained by −0.1% and −1.6% in the plane and +0.8% along its normal", "values": {"valence_offset_eV": -0.7, "conduction_offset_eV": 2.68, "work_of_separation_J_per_m2": 2.55, "shortest_distance_across_A": 1.96, "interface_dipole_eV": 0.43, "alignment": "straddling (type I), with the lower conduction edge in Pb₂ZrTiO₆ and the higher valence edge in Pb₂ZrTiO₆"}, "standard_errors": {}, "definitions": {"valence_offset_eV": "The film's valence edge less the substrate's.", "conduction_offset_eV": "The film's conduction edge less the substrate's.", "work_of_separation_J_per_m2": "The energy to part the interface into two relaxed slabs, with the film still strained.", "shortest_distance_across_A": "The shortest distance between an atom of the substrate and one of the film.", "interface_dipole_eV": "How far joining raises the film's levels against the substrate's, from where a common vacuum level puts them."}, "search": ["the learned potential PET-MAD, with D3's dispersion, relaxed 32 placings, and has a work of separation of 2.80 J/m² for this one, against its own bare slabs", "Pb₂ZrTiO₆ ends, before relaxing and in one cell of its face, in O₂, Pb₂ZrTiO₂ at 1.5 Å, O₄ at 2.9 Å (the cut goes through a plane of O₄, and leaves it partly filled, with O₂)", "LaLuO₃ ends, before relaxing and in one cell of its face, in O₂, LaLu₂O at 1.0 Å, LaO at 1.5 Å, O₂ at 2.3 Å", "Pb₂ZrTiO₆'s indices are on its ordered cell's axes, and its (100) is the (110) face of its parent perovskite"], "other_endings": [], "bonding": "shortest distance across 1.96 Å (O–Ti, the film's atom first); contacts within 1.17 times their covalent radii and 0.7 Å of both atoms' shortest: O–Ti 2.1 per nm² at 1.96 Å, O–Zr 2.1 per nm² at 2.06 Å, Lu–O 4.2 per nm² at 2.16–2.20 Å, La–O 10.6 per nm² at 2.52–2.99 Å", "structure": {"cell_A": [[5.683, 0.0, 0.0], [0.0, 8.287, 0.0], [0.0, 0.0, 53.76]], "symbols": "O O Pb Pb Zr Ti O O O O O O Pb Pb Zr Ti O O O O O O Pb Pb Zr Ti O O O O O O Pb Pb Zr Ti O O O O O O Pb Pb Zr Ti O O O O O O Pb Pb Zr Ti O O O O O O Pb Pb Zr Ti O O O O O O La O Lu Lu O La O O O O La O Lu Lu O La O O O O La O Lu Lu O La O O O O La O Lu Lu O La O O O O La O Lu Lu O La O O O O La O Lu Lu O La O O O O La O Lu Lu O La O O", "substrate_atoms": 70, "positions_from_the_learned_potential_A": [[1.81, 6.65, 6.96], [4.35, 2.4, 6.92], [2.78, 0.2, 7.92], [3.12, 4.22, 7.65], [0.25, 6.49, 8.1], [5.59, 2.33, 8.19], [5.48, 4.53, 8.05], [0.29, 0.46, 8.15], [4.58, 2.46, 9.68], [1.73, 2.71, 9.04], [1.28, 6.54, 9.74], [4.04, 6.8, 9.3], [5.59, 4.3, 10.99], [0.16, 0.11, 10.93], [2.81, 2.4, 10.79], [2.92, 6.5, 10.79], [2.65, 0.43, 10.76], [3.03, 4.66, 10.86], [1.46, 6.78, 12.24], [4.22, 6.78, 12.24], [4.3, 2.64, 12.32], [1.38, 2.64, 12.32], [2.84, 0.07, 13.7], [2.84, 4.21, 13.7], [5.68, 6.49, 13.7], [5.68, 2.36, 13.7], [0.0, 4.54, 13.7], [5.68, 0.53, 13.7], [4.3, 2.64, 15.08], [1.38, 2.64, 15.08], [1.46, 6.78, 15.16], [4.22, 6.78, 15.16], [5.68, 4.21, 16.54], [5.68, 0.07, 16.54], [2.84, 2.35, 16.54], [2.84, 6.51, 16.54], [2.84, 0.39, 16.54], [2.84, 4.67, 16.54], [1.46, 6.78, 17.92], [4.22, 6.78, 17.92], [4.3, 2.64, 18.0], [1.38, 2.64, 18.0], [2.84, 0.07, 19.38], [2.84, 4.21, 19.38], [5.68, 6.49, 19.38], [5.68, 2.36, 19.38], [0.0, 4.54, 19.38], [5.68, 0.53, 19.38], [4.3, 2.64, 20.76], [1.38, 2.64, 20.76], [1.43, 6.77, 20.9], [4.19, 6.83, 20.81], [5.62, 4.19, 22.18], [5.63, 0.06, 22.14], [2.82, 2.39, 22.24], [2.84, 6.48, 22.25], [2.83, 0.42, 22.26], [2.94, 4.67, 22.19], [1.58, 6.65, 23.72], [4.33, 6.8, 23.51], [4.38, 2.61, 23.62], [1.43, 2.7, 23.77], [2.93, 0.26, 24.84], [3.07, 4.21, 25.18], [0.02, 6.5, 25.07], [0.04, 2.39, 25.12], [5.42, 4.52, 25.22], [0.28, 0.52, 25.14], [1.06, 2.69, 26.73], [4.13, 7.12, 26.3], [4.91, 6.73, 46.84], [4.91, 2.33, 46.84], [5.62, 4.53, 46.21], [2.24, 0.39, 46.29], [2.98, 2.37, 45.93], [2.98, 6.7, 45.93], [3.35, 4.53, 45.81], [0.01, 0.39, 45.8], [1.19, 6.05, 44.77], [1.19, 3.01, 44.77], [3.89, 7.08, 44.1], [3.89, 1.98, 44.1], [2.71, 4.53, 43.34], [0.67, 0.39, 43.31], [0.02, 2.45, 43.0], [0.02, 6.61, 43.0], [5.03, 4.53, 42.74], [2.94, 0.39, 42.63], [1.73, 6.07, 41.77], [1.73, 3.0, 41.77], [4.57, 7.14, 41.17], [4.58, 1.92, 41.17], [0.1, 4.53, 40.28], [2.18, 0.39, 40.25], [2.85, 2.46, 39.97], [2.85, 6.6, 39.97], [3.51, 4.53, 39.68], [5.59, 0.39, 39.66], [1.12, 6.07, 38.77], [1.12, 3.0, 38.77], [3.96, 7.14, 38.17], [3.96, 1.92, 38.16], [2.75, 4.53, 37.28], [0.67, 0.39, 37.25], [0.01, 2.46, 36.96], [0.01, 6.6, 36.97], [5.02, 4.53, 36.68], [2.94, 0.39, 36.65], [1.73, 6.07, 35.77], [1.73, 3.0, 35.77], [4.57, 7.14, 35.16], [4.58, 1.92, 35.16], [0.1, 4.53, 34.28], [2.18, 0.39, 34.25], [2.85, 2.46, 33.96], [2.85, 6.6, 33.96], [3.51, 4.53, 33.68], [5.59, 0.39, 33.65], [1.12, 6.07, 32.76], [1.12, 3.0, 32.76], [3.97, 7.12, 32.18], [3.96, 1.93, 32.18], [2.76, 4.53, 31.25], [0.67, 0.39, 31.26], [0.0, 2.47, 30.96], [0.01, 6.59, 30.95], [5.02, 4.54, 30.61], [2.96, 0.37, 30.65], [1.76, 6.1, 29.79], [1.7, 3.02, 29.73], [4.55, 7.17, 29.22], [4.55, 1.93, 29.2], [0.08, 4.51, 28.16], [2.23, 0.4, 28.28], [2.86, 2.46, 27.99], [2.87, 6.59, 27.98], [3.49, 4.54, 27.79], [5.63, 0.39, 27.71], [1.02, 6.42, 26.88], [4.14, 2.2, 26.24]], "relaxed_positions_A": [[1.81, 6.65, 6.96], [4.35, 2.4, 6.92], [2.78, 0.2, 7.92], [3.12, 4.22, 7.65], [0.25, 6.49, 8.1], [5.59, 2.33, 8.19], [5.48, 4.53, 8.05], [0.29, 0.46, 8.15], [4.58, 2.46, 9.68], [1.73, 2.71, 9.04], [1.28, 6.54, 9.74], [4.04, 6.8, 9.3], [5.59, 4.3, 10.99], [0.16, 0.11, 10.93], [2.81, 2.4, 10.79], [2.92, 6.5, 10.79], [2.65, 0.43, 10.76], [3.03, 4.66, 10.86], [1.46, 6.78, 12.24], [4.22, 6.78, 12.24], [4.3, 2.64, 12.32], [1.38, 2.64, 12.32], [2.84, 0.07, 13.7], [2.84, 4.21, 13.7], [5.68, 6.49, 13.7], [5.68, 2.36, 13.7], [0.0, 4.54, 13.7], [5.68, 0.53, 13.7], [4.3, 2.64, 15.08], [1.38, 2.64, 15.08], [1.46, 6.78, 15.16], [4.22, 6.78, 15.16], [5.68, 4.21, 16.54], [5.68, 0.07, 16.54], [2.84, 2.35, 16.54], [2.84, 6.51, 16.54], [2.84, 0.39, 16.54], [2.84, 4.67, 16.54], [1.46, 6.78, 17.92], [4.22, 6.78, 17.92], [4.3, 2.64, 18.0], [1.38, 2.64, 18.0], [2.84, 0.07, 19.38], [2.84, 4.21, 19.38], [5.68, 6.49, 19.38], [5.68, 2.36, 19.38], [0.0, 4.54, 19.38], [5.68, 0.53, 19.38], [4.3, 2.64, 20.76], [1.38, 2.64, 20.76], [1.44, 6.78, 20.89], [4.19, 6.83, 20.8], [5.63, 4.2, 22.21], [5.65, 0.07, 22.15], [2.83, 2.39, 22.24], [2.84, 6.49, 22.25], [2.82, 0.42, 22.24], [2.94, 4.67, 22.19], [1.56, 6.66, 23.69], [4.32, 6.8, 23.5], [4.39, 2.59, 23.61], [1.43, 2.69, 23.77], [2.92, 0.28, 24.86], [3.06, 4.22, 25.19], [0.02, 6.5, 25.08], [0.04, 2.39, 25.12], [5.41, 4.52, 25.21], [0.28, 0.52, 25.15], [1.07, 2.7, 26.73], [4.12, 7.11, 26.29], [4.91, 6.73, 46.82], [4.91, 2.33, 46.82], [5.62, 4.53, 46.2], [2.24, 0.39, 46.28], [2.98, 2.37, 45.92], [2.98, 6.69, 45.92], [3.35, 4.53, 45.8], [0.01, 0.39, 45.79], [1.19, 6.05, 44.75], [1.19, 3.01, 44.75], [3.89, 7.08, 44.09], [3.89, 1.98, 44.09], [2.71, 4.53, 43.32], [0.67, 0.39, 43.29], [0.02, 2.45, 42.98], [0.02, 6.61, 42.99], [5.03, 4.53, 42.72], [2.93, 0.39, 42.61], [1.73, 6.06, 41.76], [1.73, 2.99, 41.76], [4.57, 7.14, 41.15], [4.58, 1.92, 41.15], [0.1, 4.53, 40.27], [2.18, 0.39, 40.24], [2.85, 2.46, 39.95], [2.85, 6.6, 39.95], [3.51, 4.53, 39.67], [5.59, 0.39, 39.64], [1.12, 6.06, 38.76], [1.12, 3.0, 38.76], [3.96, 7.14, 38.15], [3.96, 1.92, 38.15], [2.75, 4.53, 37.26], [0.67, 0.39, 37.24], [0.0, 2.46, 36.95], [0.0, 6.6, 36.95], [5.02, 4.53, 36.67], [2.94, 0.39, 36.64], [1.73, 6.06, 35.75], [1.73, 2.99, 35.75], [4.57, 7.14, 35.15], [4.58, 1.92, 35.15], [0.1, 4.53, 34.26], [2.18, 0.39, 34.23], [2.85, 2.46, 33.95], [2.85, 6.6, 33.95], [3.51, 4.53, 33.66], [5.59, 0.39, 33.64], [1.12, 6.06, 32.75], [1.12, 3.0, 32.75], [3.96, 7.11, 32.16], [3.95, 1.95, 32.15], [2.76, 4.53, 31.24], [0.66, 0.39, 31.22], [0.0, 2.47, 30.95], [0.01, 6.59, 30.95], [5.03, 4.53, 30.6], [2.95, 0.37, 30.65], [1.74, 6.1, 29.77], [1.69, 3.0, 29.71], [4.55, 7.14, 29.2], [4.55, 1.95, 29.18], [0.07, 4.51, 28.17], [2.25, 0.4, 28.24], [2.85, 2.46, 27.98], [2.86, 6.59, 27.97], [3.46, 4.53, 27.76], [5.64, 0.39, 27.71], [1.02, 6.41, 26.87], [4.12, 2.19, 26.23]], "largest_force_eV_per_A": 0.033}, "notes_on_the_results": {"warnings": ["Pb₂ZrTiO₆'s bare levels, and so the dipole, are those of its partly filled plane, and may be far from a real surface's. So may the line-up, where the crystals hardly bond.", "The joined cell has rearranged, moving an atom of O in LaLuO₃ by 2.9 Å, and another search could end elsewhere.", "Alone, the slab of Pb₂ZrTiO₆ has rearranged, moving an atom of O by 2.9 Å. Its bare levels are that slab's, and the work is measured against it.", "The method joins the film to the table's slab again only where under 0.5 J/m² of work is left, so this joined cell is the search's own, and may not be the lowest. A lower one would have a higher work, and could have another line-up and dipole.", "The comparison with measurements had each search's own bare slabs and joined cell, so it doesn't test a work that is found this way.", "The comparison with measurements had no search of the whole zone, and took every spin–orbit shift from r²SCAN, so it doesn't test how the edges of Pb₂ZrTiO₆ and LaLuO₃ are found here."]}, "run_times": ["structure search with the learned potential PET-MAD and D3 (140 atoms): 629 s on 16 vCPUs (AMD EPYC).", "r²SCAN+rVV10 potentials and edges of a bulk crystal in our DFT code (10 atoms): 7 s on 16 vCPUs (AMD EPYC).", "HSE06 band edges of a bulk crystal in our DFT code (10 atoms): 39 s on 16 vCPUs (Intel Xeon).", "r²SCAN+rVV10 potentials and edges of a bulk crystal in our DFT code (20 atoms): 13 s on 16 vCPUs (AMD EPYC).", "HSE06 band edges of a bulk crystal in our DFT code (20 atoms): 108 s on 60 vCPUs (AMD EPYC).", "r²SCAN+rVV10 relaxation of a slab in our DFT code, 2 runs (70 to 140 atoms): 422 to 2,088 s each on 16 vCPUs (Intel Xeon).", "r²SCAN+rVV10 single point of a slab in our DFT code, 2 runs (70 to 140 atoms): 225 to 1,121 s each on 16 vCPUs (Intel Xeon).", "r²SCAN+rVV10 relaxation of a slab in our DFT code (70 atoms): 66 s on 16 vCPUs (Intel Xeon).", "r²SCAN+rVV10 single point of a slab in our DFT code (70 atoms): 117 s on 16 vCPUs (Intel Xeon).", "r²SCAN+rVV10 single point of the table's slab in our DFT code (70 atoms): 52 s on 16 vCPUs (AMD EPYC).", "HSE06 band edges of Pb₂ZrTiO₆, at listed points and over the zone, in our DFT code (10 atoms): 21 s on 16 vCPUs (AMD EPYC).", "HSE06 band edges of Pb₂ZrTiO₆ over the zone, without and with spin–orbit coupling, each started from r²SCAN, in our DFT code (10 atoms): 351 s on 16 vCPUs (Intel Xeon).", "HSE06 band edges of LaLuO₃, at listed points and over the zone, in our DFT code (20 atoms): 20 s on 16 vCPUs (AMD EPYC)."]}